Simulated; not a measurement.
{"material": "amorphous La₅₉Al₂₂Si₁₉ oxide", "family": "silicate, aluminate and oxynitride glasses", "design": {"Al": 22, "Mg": 0, "Sr": 0, "La": 59, "Y": 0, "Sc": 0, "Ta": 0, "Ti": 0, "nitrogen": 0}, "nominal_atomic_percent": {"La": 22.74, "Al": 8.48, "Si": 7.32, "O": 61.46}, "method": "One small cell of this glass, which a learned potential quenched from the melt. r²SCAN in the DFT code relaxed the atoms without spin, in a cell whose volume the potential had set, and HSE06 was run on the result. A gap lies between a cell's highest filled and lowest empty levels at Γ, so tail and defect states count. The formation energy is from the elements' crystals and O₂ and N₂ molecules, with no correction. The quench is many orders of magnitude faster than any real melt's, and the glass has no hydrogen or pores, so a deposited film may be denser or lighter. This composition may crystallise or unmix when it is really melted.", "check_against_measurements": "None of these values has been checked against measurements.", "atoms_in_the_cell": {"Al": 7, "La": 19, "O": 51, "Si": 6}, "shows_crystalline_order": false, "formation_energy_ev_per_atom": -3.451, "r2scan_gap_ev": 3.961, "hse06_gap_ev": 5.042, "relaxation": {"converged": true, "steps": 8, "energy_change_ev": -0.139, "largest_force_left_ev_per_angstrom": 0.063}, "structure_from_the_learned_potential": {"cubic_cell_side_angstrom": 10.788, "positions_angstrom": {"Al": [[1.486, 5.42, 4.046], [4.101, 0.603, 3.655], [8.53, 9.537, 6.697], [10.458, 0.787, 7.784], [9.003, 1.993, 2.725], [7.567, 8.262, 9.847], [5.82, 9.16, 8.038]], "La": [[7.106, 9.408, 2.62], [2.156, 2.946, 1.841], [0.338, 3.289, 6.021], [4.21, 3.77, 5.307], [3.173, 0.483, 6.663], [8.64, 5.601, 0.593], [0.179, 10.343, 4.493], [9.975, 6.597, 7.322], [5.958, 2.8, 1.242], [1.615, 6.576, 0.261], [5.132, 6.398, 0.286], [3.635, 3.75, 9.05], [3.119, 6.872, 7.304], [8.442, 4.953, 4.397], [7.249, 1.637, 5.461], [3.966, 10.206, 0.359], [6.955, 4.914, 7.83], [3.361, 8.175, 3.53], [0.082, 10.545, 0.786]], "O": [[7.308, 9.355, 5.384], [9.283, 2.686, 4.506], [7.668, 0.898, 3.298], [4.833, 1.754, 9.937], [4.872, 1.158, 5.149], [0.047, 5.505, 5.074], [7.576, 9.048, 8.073], [1.072, 4.669, 7.939], [10.556, 2.417, 8.491], [9.997, 8.739, 6.23], [7.189, 7.544, 0.751], [1.427, 5.402, 2.281], [0.825, 8.118, 3.361], [6.499, 3.835, 5.086], [8.205, 3.605, 2.174], [6.631, 4.577, 10.339], [8.954, 4.506, 6.825], [9.535, 9.369, 2.695], [0.303, 10.344, 8.878], [5.211, 8.281, 6.618], [10.675, 1.22, 2.735], [8.872, 1.271, 0.826], [3.003, 2.706, 7.018], [6.044, 2.616, 7.702], [0.781, 0.866, 6.408], [3.401, 6.143, 9.493], [5.655, 8.427, 9.607], [10.261, 4.815, 9.975], [7.362, 6.72, 6.006], [5.363, 0.062, 8.023], [5.775, 7.732, 4.031], [8.454, 9.718, 10.527], [10.449, 7.647, 0.946], [4.64, 5.149, 7.223], [8.277, 6.751, 9.173], [7.412, 1.188, 9.399], [2.755, 9.344, 8.005], [4.119, 4.181, 0.841], [3.568, 7.727, 1.337], [4.177, 2.098, 2.734], [4.692, 10.061, 2.672], [2.652, 10.516, 4.374], [1.977, 3.684, 4.288], [0.934, 7.606, 8.55], [6.396, 0.208, 0.797], [9.087, 6.746, 2.948], [8.958, 0.45, 6.896], [1.839, 9.062, 10.488], [1.608, 3.387, 10.222], [2.215, 0.706, 0.966], [2.852, 6.24, 4.899]], "Si": [[6.42, 7.94, 5.498], [7.794, 0.393, 10.777], [0.415, 3.776, 9.173], [1.412, 9.123, 8.919], [10.201, 7.854, 2.55], [5.926, 1.421, 8.769]]}}, "structure_relaxed_by_dft": {"cubic_cell_side_angstrom": 10.788, "positions_angstrom": {"Al": [[1.479, 5.419, 4.051], [4.101, 0.603, 3.658], [8.545, 9.548, 6.679], [10.468, 0.786, 7.763], [8.998, 2.016, 2.738], [7.558, 8.236, 9.853], [5.86, 9.151, 8.018]], "La": [[7.104, 9.423, 2.647], [2.164, 2.955, 1.865], [0.359, 3.289, 6.017], [4.21, 3.794, 5.295], [3.187, 0.506, 6.663], [8.654, 5.599, 0.621], [0.183, 10.379, 4.465], [9.962, 6.61, 7.3], [5.991, 2.794, 1.252], [1.593, 6.587, 0.261], [5.124, 6.388, 0.311], [3.652, 3.738, 9.049], [3.136, 6.862, 7.333], [8.439, 4.968, 4.397], [7.25, 1.665, 5.471], [3.942, 10.195, 0.393], [6.981, 4.908, 7.897], [3.346, 8.177, 3.56], [0.058, 10.556, 0.763]], "O": [[7.309, 9.356, 5.369], [9.281, 2.69, 4.51], [7.651, 0.918, 3.303], [4.792, 1.707, 9.913], [4.858, 1.187, 5.143], [0.052, 5.503, 5.092], [7.609, 9.017, 8.054], [1.061, 4.682, 7.95], [10.586, 2.406, 8.495], [9.996, 8.747, 6.186], [7.179, 7.552, 0.765], [1.436, 5.44, 2.285], [0.842, 8.176, 3.335], [6.484, 3.803, 4.994], [8.219, 3.629, 2.171], [6.632, 4.589, 10.416], [8.931, 4.498, 6.833], [9.525, 9.395, 2.698], [0.295, 10.328, 8.849], [5.219, 8.274, 6.603], [10.686, 1.282, 2.683], [8.829, 1.239, 0.83], [2.974, 2.719, 7.003], [5.999, 2.624, 7.719], [0.796, 0.854, 6.392], [3.4, 6.124, 9.51], [5.662, 8.407, 9.576], [10.26, 4.776, 10.01], [7.384, 6.728, 6.035], [5.401, 0.053, 7.975], [5.787, 7.696, 4.034], [8.454, 9.706, 10.488], [10.451, 7.7, 0.939], [4.634, 5.139, 7.235], [8.263, 6.719, 9.171], [7.381, 1.192, 9.415], [2.723, 9.34, 7.972], [4.141, 4.17, 0.875], [3.548, 7.755, 1.365], [4.17, 2.073, 2.709], [4.699, 10.042, 2.707], [2.654, 10.523, 4.384], [1.978, 3.684, 4.263], [0.931, 7.602, 8.555], [6.385, 0.15, 0.789], [9.141, 6.752, 2.951], [8.96, 0.459, 6.891], [1.846, 9.081, 10.463], [1.628, 3.377, 10.218], [2.2, 0.657, 1.02], [2.835, 6.242, 4.925]], "Si": [[6.441, 7.926, 5.494], [7.776, 0.359, 10.765], [0.427, 3.775, 9.185], [1.406, 9.118, 8.905], [10.207, 7.893, 2.543], [5.908, 1.405, 8.761]]}}, "run_times": ["a learned potential's quench at 7 K/ps in LAMMPS, 4 melts to a run, 4 runs (397 to 402 atoms): 2,365 to 2,441 s each on 4 vCPUs (Intel Xeon).", "a learned potential's quench of 6 small cells in LAMMPS (83 atoms): 297 s on 4 vCPUs (AMD EPYC).", "r²SCAN relaxation, 6 runs (78 to 83 atoms): 31 to 94 s each on 16 vCPUs (AMD EPYC, Intel Xeon).", "r²SCAN single point, 6 runs (78 to 83 atoms): 7 to 15 s each on 16 vCPUs (AMD EPYC, Intel Xeon).", "HSE06 single point, 6 runs (78 to 83 atoms): 17 to 52 s each on 16 vCPUs (AMD EPYC, Intel Xeon)."]}